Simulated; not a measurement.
{"formula": "Zr2AsTe", "space_group": "P6_3/mmc", "property": "plasma frequency and Fermi velocity", "method": {"name": "r²SCAN", "program": "The DFT code and BoltzTraP2 26.3.1", "known_error": "In our tests on 28 metals, its plasma frequencies missed the measured ones by 13% in the median and were mostly too high, most of all in the magnets Fe and FeSn, at 1.7 and 2.6 times the measured."}, "notes": ["BoltzTraP2 interpolated the bands from 224 irreducible k-points. The sums over the Fermi surface are at 300 K, without spin–orbit coupling. The plasma frequency is Drude's, unscreened. All electrons are taken to have one mean free path λ, which isn't calculated. Correlations that make electrons heavier are left out."], "values": {"plasma_frequency_eV": 3.81, "rms_fermi_velocity_1e5_m_per_s": 5.52, "resistivity_times_mean_free_path_1e-16_ohm_m2": 19.0, "lowest_plasma_frequency_eV": 2.62, "highest_plasma_frequency_eV": 4.29, "resistivity_times_mean_free_path_along_best_axis_1e-16_ohm_m2": 15.3, "resistivity_times_mean_free_path_along_worst_axis_1e-16_ohm_m2": 37.4}, "structure": {"cell": {"a": 4.004, "c": 13.101}, "sites": [["Zr", "4f", "1/3", "2/3", 0.6003], ["As", "2a", 0, 0, 0], ["Te", "2c", "1/3", "2/3", 0.25]], "relaxed_in": "r²SCAN", "starting_structure": "a guess, made by putting other elements into another crystal's structure, and relaxing or resizing it with learned potentials"}, "ground_state": {"method": "r²SCAN", "program": "dft", "energy_above_hull_meV_per_atom": 0, "magnetic_order": "none"}, "notes_on_the_results": {"notes": ["The plasma frequency is 4.29 eV in the ab plane and 2.62 along c, with a root mean square of 3.81. On their own k-mesh, these sums have 0.42 states per eV and atom at the Fermi level.", "The resistivity times λ is 15.3 × 10⁻¹⁶ Ω m² in the ab plane and 37.4 along c, with a harmonic mean of 19.0."]}, "run_times": {"this_property": ["r²SCAN single point with band energies, 2 runs (8 atoms, 300 k-points): 13 s (bands at 57 k-points) and 17 s (bands at 90 k-points) on 4 vCPUs (AMD EPYC).", "r²SCAN single point with band energies, 3 runs (8 atoms, 300 k-points): from 10 s (bands at 224 k-points) to 15 s (bands at 320 k-points) on 16 vCPUs (AMD EPYC), summing to 37 s.", "BoltzTraP2, band interpolation and Boltzmann transport, 3 runs (8 atoms, 7 bands): from 4 s (90 irreducible k-points) to 5 s (57 irreducible k-points) on 4 vCPUs (Intel Xeon), summing to 13 s.", "Together these used 13 vCPU-minutes."]}}